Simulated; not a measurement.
{"formula": "Na3PS3", "space_group": "P2_13", "property": "band gap", "method": {"name": "HSE06, without phonons or spin–orbit coupling, but for the values that name the coupling", "program": "dft", "known_error": "In our tests on 150 semiconductors to which it gave 1 to 4 eV, HSE06 missed the measured gap by 0.3 eV on average, and was up to about 1 eV too narrow in ionic ones."}, "notes": ["HSE06's band edges were sought on its k-mesh, at points where the ground state's bands lie at or near their edges, and where its own levels pointed to a narrower gap. So a place that symmetry doesn't fix is usually taken from those bands, and is only rough.", "Coordinates of k are in the reciprocal axes of the conventional cell."], "structure": {"cell": {"a": 8.481}, "sites": [["Na", "4a", 0.0834, 0.0834, 0.0834], ["Na", "4a", 0.311, 0.311, 0.311], ["Na", "4a", 0.8152, 0.8152, 0.8152], ["P", "4a", 0.5232, 0.5232, 0.5232], ["S", "12b", 0.0039, 0.2155, 0.3994]], "relaxed_in": "r²SCAN", "starting_structure": "a guess, made by putting other elements into another crystal's structure, and relaxing or resizing it with learned potentials"}, "values": {"band_gap_eV": 3.44, "gap_type": "indirect", "valence_top_at": "near k = (0.43, 0, 0)", "conduction_bottom_at": "near k = (0.46, 0.44, 0.46)", "least_direct_gap_eV": 3.59, "least_direct_gap_at": "near k = (0.28, 0.25, 0.27)", "band_gap_with_spin_orbit_eV": 3.43}, "ground_state": {"method": "r²SCAN", "program": "dft", "energy_above_hull_meV_per_atom": 26, "band_gap_eV": 2.85, "magnetic_order": "none"}, "notes_on_the_results": {"notes": ["The gap with spin–orbit coupling is HSE06's, less the 0.01 eV that the coupling takes from the gap in r²SCAN on this structure."]}, "run_times": {"this_property": ["HSE06 single point with band energies (28 atoms, 3×3×3 k-mesh, bands at 6 k-points): 87 s on 16 vCPUs (Intel Xeon).", "r²SCAN+SOC single point with band energies (28 atoms, 3×3×3 k-mesh, with a search for the band edges over many further k-points): 94 s on 16 vCPUs (Intel Xeon).", "Together these used 48 vCPU-minutes.", "Of these, the runs added for a study of the band edges with spin–orbit coupling (methods run: r²SCAN+SOC) used 25 vCPU-minutes.", "A calculation may also rest on runs that weren't added for it."]}}